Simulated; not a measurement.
{"series": "Selective deposition: each precursor on a layer of nPrCOOH [butanoic acid] on amorphous Al₂O₃ with 7.2 OH per nm²", "what_changes": "the precursor", "about": "These values are gathered from the members' own records, and the series may have further members that aren't given here. A pair of members is compared in the methods that have both. The methods disagree on it if two put it in opposite orders, each by more than any stated margin, and it's otherwise too close to tell if one is within that margin. Signs are counted likewise. A percentage is null where the mean size is within the margin. Agreement between methods doesn't show that they're right.", "quantities": [{"quantity": "the whole precursor's adsorption energy on the full layer, in eV", "methods_and_checks": ["Plane-wave PAW DFT on slabs in the DFT code. Learned potentials proposed the structures, r²SCAN+rVV10 converged them, and any other method is a single point on those. Energies have no zero-point terms. Each member has the fastest of its searched reactions, by transition-state theory at 250 °C and 10 Pa, so the sort can change along the series. A product can fall back until its by-product leaves, or until a further step uses it up, which is assumed to take a second. An H atom that splits off an arriving molecule on a metal is assumed not to return. The layer is one packing in a small periodic cell, on an ideal slab, and a missing molecule repeats in every cell. A real layer has a range of gaps, and boundaries and dirt, and can spread aside to make room. A co-reactant can also change it, as by hydrolysing a silane's remaining ligands. So these numbers don't say whether a real film grows. No barrier in a layer has been checked against a measurement. Forty cases on layers were searched again, from another seed and with twice the effort. In r²SCAN+rVV10, 76 bound states moved by 0.06 eV on average (5% of the binding), and three were lower by 0.2 to 0.9 eV. 126 reactions' tops moved by 0.15 eV (13% of their mean distance from the gas's level): 12 were lower by 0.2 to 1.3 eV, and 14 higher by 0.2 to 1.0. So the fastest rate at 250 °C moved over a hundredfold on 17 of 75 faces. Both searches share their potentials and their rules for sites, and can miss the same path. These are calculated steps on ideal slabs, and no forecast of whether or where a film grows, even where the methods agree. A rule that we built on such steps called 22 of 50 published cases of selective deposition rightly (44%), where always saying “no selectivity” gets 25."], "members": [{"member": "Mo(CO)₆ [hexacarbonylmolybdenum]", "r²SCAN+rVV10": -0.5, "rev-vdW-DF2": -0.42, "optB88-vdW": -0.64, "HSE06-D3(BJ)": -0.51, "ωB97M-V": -0.54}, {"member": "MoCl₅ [molybdenum pentachloride]", "r²SCAN+rVV10": -0.57, "rev-vdW-DF2": -0.52, "optB88-vdW": -0.75, "HSE06-D3(BJ)": -0.58}, {"member": "MoO₂Cl₂ [dichlorodioxomolybdenum]", "r²SCAN+rVV10": -0.48, "rev-vdW-DF2": -0.41, "optB88-vdW": -0.6, "HSE06-D3(BJ)": -0.54}], "agreement": {"margin": 0.1, "all methods": {"on_each_member's_sign": {"agree": 3, "disagree": 0}, "on_each_pair's_order": {"agree": 0, "disagree": 0, "too_close_to_tell": 3}}, "rev-vdW-DF2 against r²SCAN+rVV10": {"on_each_member's_sign": {"agree": 3, "disagree": 0}, "on_each_pair's_order": {"agree": 0, "disagree": 0, "too_close_to_tell": 3}, "mean_difference": 0.0667, "mean_absolute_difference_as_percent_of_the_mean_size": 12.9, "mean_absolute_difference_in_changes_between_members_as_percent_of_their_mean_size": null}, "optB88-vdW against r²SCAN+rVV10": {"on_each_member's_sign": {"agree": 3, "disagree": 0}, "on_each_pair's_order": {"agree": 0, "disagree": 0, "too_close_to_tell": 3}, "mean_difference": -0.147, "mean_absolute_difference_as_percent_of_the_mean_size": 28.4, "mean_absolute_difference_in_changes_between_members_as_percent_of_their_mean_size": null}, "HSE06-D3(BJ) against r²SCAN+rVV10": {"on_each_member's_sign": {"agree": 3, "disagree": 0}, "on_each_pair's_order": {"agree": 0, "disagree": 0, "too_close_to_tell": 3}, "mean_difference": -0.0267, "mean_absolute_difference_as_percent_of_the_mean_size": 5.2, "mean_absolute_difference_in_changes_between_members_as_percent_of_their_mean_size": null}}}, {"quantity": "the energy of the fastest reaction's top on the full layer, from the reactants, in eV", "methods_and_checks": ["Plane-wave PAW DFT on slabs in the DFT code. Learned potentials proposed the structures, r²SCAN+rVV10 converged them, and any other method is a single point on those. Energies have no zero-point terms. Each member has the fastest of its searched reactions, by transition-state theory at 250 °C and 10 Pa, so the sort can change along the series. A product can fall back until its by-product leaves, or until a further step uses it up, which is assumed to take a second. An H atom that splits off an arriving molecule on a metal is assumed not to return. The layer is one packing in a small periodic cell, on an ideal slab, and a missing molecule repeats in every cell. A real layer has a range of gaps, and boundaries and dirt, and can spread aside to make room. A co-reactant can also change it, as by hydrolysing a silane's remaining ligands. So these numbers don't say whether a real film grows. No barrier in a layer has been checked against a measurement. Forty cases on layers were searched again, from another seed and with twice the effort. In r²SCAN+rVV10, 76 bound states moved by 0.06 eV on average (5% of the binding), and three were lower by 0.2 to 0.9 eV. 126 reactions' tops moved by 0.15 eV (13% of their mean distance from the gas's level): 12 were lower by 0.2 to 1.3 eV, and 14 higher by 0.2 to 1.0. So the fastest rate at 250 °C moved over a hundredfold on 17 of 75 faces. Both searches share their potentials and their rules for sites, and can miss the same path. These are calculated steps on ideal slabs, and no forecast of whether or where a film grows, even where the methods agree. A rule that we built on such steps called 22 of 50 published cases of selective deposition rightly (44%), where always saying “no selectivity” gets 25."], "members": [{"member": "Mo(CO)₆ [hexacarbonylmolybdenum]", "note": "[C₄H₇O₂]* + Mo(CO)₆ → [C₄H₇O₂]Mo(CO)₅* + CO, where the inhibitor's group is in square brackets.", "r²SCAN+rVV10": 1.08, "rev-vdW-DF2": 1.2, "optB88-vdW": 0.89, "HSE06-D3(BJ)": 1.14, "ωB97M-V": 1.0}, {"member": "MoO₂Cl₂ [dichlorodioxomolybdenum]", "note": "O–H* + MoO₂Cl₂ → O–MoO₂Cl* + HCl. Its top is a constrained structure, and no saddle. The path was still rising at its top, so the true one may be higher, unless that rise was only the springs' strain. Somewhere on its path other bonds changed too, or an inhibitor was pushed up.", "r²SCAN+rVV10": 1.69, "rev-vdW-DF2": 2.12, "optB88-vdW": 1.88, "HSE06-D3(BJ)": 1.86}], "agreement": {"margin": 0.1, "all methods": {"on_each_member's_sign": {"agree": 2, "disagree": 0}, "on_each_pair's_order": {"agree": 1, "disagree": 0}}, "rev-vdW-DF2 against r²SCAN+rVV10": {"on_each_member's_sign": {"agree": 2, "disagree": 0}, "on_each_pair's_order": {"agree": 1, "disagree": 0}, "mean_difference": 0.275, "mean_absolute_difference_as_percent_of_the_mean_size": 19.9, "mean_absolute_difference_in_changes_between_members_as_percent_of_their_mean_size": 50.8}, "optB88-vdW against r²SCAN+rVV10": {"on_each_member's_sign": {"agree": 2, "disagree": 0}, "on_each_pair's_order": {"agree": 1, "disagree": 0}, "mean_difference": 0.0, "mean_absolute_difference_as_percent_of_the_mean_size": 13.7, "mean_absolute_difference_in_changes_between_members_as_percent_of_their_mean_size": 62.3}, "HSE06-D3(BJ) against r²SCAN+rVV10": {"on_each_member's_sign": {"agree": 2, "disagree": 0}, "on_each_pair's_order": {"agree": 1, "disagree": 0}, "mean_difference": 0.115, "mean_absolute_difference_as_percent_of_the_mean_size": 8.3, "mean_absolute_difference_in_changes_between_members_as_percent_of_their_mean_size": 18.0}}}, {"quantity": "the whole precursor's adsorption energy on the layer with one molecule missing, in eV", "methods_and_checks": ["Plane-wave PAW DFT on slabs in the DFT code. Learned potentials proposed the structures, r²SCAN+rVV10 converged them, and any other method is a single point on those. Energies have no zero-point terms. Each member has the fastest of its searched reactions, by transition-state theory at 250 °C and 10 Pa, so the sort can change along the series. A product can fall back until its by-product leaves, or until a further step uses it up, which is assumed to take a second. An H atom that splits off an arriving molecule on a metal is assumed not to return. The layer is one packing in a small periodic cell, on an ideal slab, and a missing molecule repeats in every cell. A real layer has a range of gaps, and boundaries and dirt, and can spread aside to make room. A co-reactant can also change it, as by hydrolysing a silane's remaining ligands. So these numbers don't say whether a real film grows. No barrier in a layer has been checked against a measurement. Forty cases on layers were searched again, from another seed and with twice the effort. In r²SCAN+rVV10, 76 bound states moved by 0.06 eV on average (5% of the binding), and three were lower by 0.2 to 0.9 eV. 126 reactions' tops moved by 0.15 eV (13% of their mean distance from the gas's level): 12 were lower by 0.2 to 1.3 eV, and 14 higher by 0.2 to 1.0. So the fastest rate at 250 °C moved over a hundredfold on 17 of 75 faces. Both searches share their potentials and their rules for sites, and can miss the same path. These are calculated steps on ideal slabs, and no forecast of whether or where a film grows, even where the methods agree. A rule that we built on such steps called 22 of 50 published cases of selective deposition rightly (44%), where always saying “no selectivity” gets 25."], "members": [{"member": "Mo(CO)₆ [hexacarbonylmolybdenum]", "r²SCAN+rVV10": -0.89, "rev-vdW-DF2": -0.65, "optB88-vdW": -1.1, "HSE06-D3(BJ)": -0.88, "ωB97M-V": -0.98}, {"member": "MoCl₅ [molybdenum pentachloride]", "r²SCAN+rVV10": -1.45, "rev-vdW-DF2": -1.2, "optB88-vdW": -1.56, "HSE06-D3(BJ)": -1.47}, {"member": "MoO₂Cl₂ [dichlorodioxomolybdenum]", "r²SCAN+rVV10": -1.17, "rev-vdW-DF2": -1.02, "optB88-vdW": -1.31, "HSE06-D3(BJ)": -1.3, "ωB97M-V": -1.21}], "agreement": {"margin": 0.1, "all methods": {"on_each_member's_sign": {"agree": 3, "disagree": 0}, "on_each_pair's_order": {"agree": 3, "disagree": 0}}, "rev-vdW-DF2 against r²SCAN+rVV10": {"on_each_member's_sign": {"agree": 3, "disagree": 0}, "on_each_pair's_order": {"agree": 3, "disagree": 0}, "mean_difference": 0.213, "mean_absolute_difference_as_percent_of_the_mean_size": 18.2, "mean_absolute_difference_in_changes_between_members_as_percent_of_their_mean_size": 17.9}, "optB88-vdW against r²SCAN+rVV10": {"on_each_member's_sign": {"agree": 3, "disagree": 0}, "on_each_pair's_order": {"agree": 3, "disagree": 0}, "mean_difference": -0.153, "mean_absolute_difference_as_percent_of_the_mean_size": 13.1, "mean_absolute_difference_in_changes_between_members_as_percent_of_their_mean_size": 17.9}, "HSE06-D3(BJ) against r²SCAN+rVV10": {"on_each_member's_sign": {"agree": 3, "disagree": 0}, "on_each_pair's_order": {"agree": 3, "disagree": 0}, "mean_difference": -0.0467, "mean_absolute_difference_as_percent_of_the_mean_size": 4.6, "mean_absolute_difference_in_changes_between_members_as_percent_of_their_mean_size": 25.0}, "ωB97M-V against r²SCAN+rVV10": {"on_each_member's_sign": {"agree": 2, "disagree": 0}, "on_each_pair's_order": {"agree": 1, "disagree": 0}, "mean_difference": -0.065, "mean_absolute_difference_as_percent_of_the_mean_size": 6.3, "mean_absolute_difference_in_changes_between_members_as_percent_of_their_mean_size": 17.9}}}, {"quantity": "the energy of the fastest reaction's top on the layer with one molecule missing, from the reactants, in eV", "methods_and_checks": ["Plane-wave PAW DFT on slabs in the DFT code. Learned potentials proposed the structures, r²SCAN+rVV10 converged them, and any other method is a single point on those. Energies have no zero-point terms. Each member has the fastest of its searched reactions, by transition-state theory at 250 °C and 10 Pa, so the sort can change along the series. A product can fall back until its by-product leaves, or until a further step uses it up, which is assumed to take a second. An H atom that splits off an arriving molecule on a metal is assumed not to return. The layer is one packing in a small periodic cell, on an ideal slab, and a missing molecule repeats in every cell. A real layer has a range of gaps, and boundaries and dirt, and can spread aside to make room. A co-reactant can also change it, as by hydrolysing a silane's remaining ligands. So these numbers don't say whether a real film grows. No barrier in a layer has been checked against a measurement. Forty cases on layers were searched again, from another seed and with twice the effort. In r²SCAN+rVV10, 76 bound states moved by 0.06 eV on average (5% of the binding), and three were lower by 0.2 to 0.9 eV. 126 reactions' tops moved by 0.15 eV (13% of their mean distance from the gas's level): 12 were lower by 0.2 to 1.3 eV, and 14 higher by 0.2 to 1.0. So the fastest rate at 250 °C moved over a hundredfold on 17 of 75 faces. Both searches share their potentials and their rules for sites, and can miss the same path. These are calculated steps on ideal slabs, and no forecast of whether or where a film grows, even where the methods agree. A rule that we built on such steps called 22 of 50 published cases of selective deposition rightly (44%), where always saying “no selectivity” gets 25."], "members": [{"member": "Mo(CO)₆ [hexacarbonylmolybdenum]", "note": "[C₄H₇O₂]* + Mo(CO)₆ → [C₄H₇O₂]Mo(CO)₅* + CO, where the inhibitor's group is in square brackets.", "r²SCAN+rVV10": 0.75, "rev-vdW-DF2": 0.99, "optB88-vdW": 0.51, "HSE06-D3(BJ)": 0.87, "ωB97M-V": 0.62}, {"member": "MoCl₅ [molybdenum pentachloride]", "note": "O–H* + MoCl₅ → O–MoCl₄* + HCl. Somewhere on its path other bonds changed too, or an inhibitor was pushed up.", "r²SCAN+rVV10": 0.47, "rev-vdW-DF2": 0.73, "optB88-vdW": 0.4, "HSE06-D3(BJ)": 0.43}, {"member": "MoO₂Cl₂ [dichlorodioxomolybdenum]", "note": "O–H* + MoO₂Cl₂ → O–MoO₂Cl* + HCl. It rises to its products. Somewhere on its path other bonds changed too, or an inhibitor was pushed up."}], "agreement": {"margin": 0.1, "all methods": {"on_each_member's_sign": {"agree": 2, "disagree": 0}, "on_each_pair's_order": {"agree": 1, "disagree": 0}}, "rev-vdW-DF2 against r²SCAN+rVV10": {"on_each_member's_sign": {"agree": 2, "disagree": 0}, "on_each_pair's_order": {"agree": 1, "disagree": 0}, "mean_difference": 0.25, "mean_absolute_difference_as_percent_of_the_mean_size": 41.0, "mean_absolute_difference_in_changes_between_members_as_percent_of_their_mean_size": 7.1}, "optB88-vdW against r²SCAN+rVV10": {"on_each_member's_sign": {"agree": 2, "disagree": 0}, "on_each_pair's_order": {"agree": 1, "disagree": 0}, "mean_difference": -0.155, "mean_absolute_difference_as_percent_of_the_mean_size": 25.4, "mean_absolute_difference_in_changes_between_members_as_percent_of_their_mean_size": 60.7}, "HSE06-D3(BJ) against r²SCAN+rVV10": {"on_each_member's_sign": {"agree": 2, "disagree": 0}, "on_each_pair's_order": {"agree": 1, "disagree": 0}, "mean_difference": 0.04, "mean_absolute_difference_as_percent_of_the_mean_size": 13.1, "mean_absolute_difference_in_changes_between_members_as_percent_of_their_mean_size": 57.1}}}]}